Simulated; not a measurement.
{"formula": "FrNaF2", "space_group": "P4/nmm", "property": "orbital make-up of the electronic states", "method": {"name": "r²SCAN, with Löwdin's projections of the states", "program": "our DFT code", "known_error": "In our tests on 61 crystals, our DFT code and VASP agreed within 0.05 eV on a centre and 1 point on a share nine times in ten, but another choice of orbitals often changes a share by 10 to 60% of itself, and typically moves a centre by 0.1 eV, or by 0.3 for an early metal's d and 0.7 for a metal's p."}, "notes": ["Our DFT code projects the states on free atoms' orbitals, made orthogonal by Löwdin's method, and our own script averages over energy, so counts and shares are approximate.", "A shell's centre is the mean energy of the middle 80% of its filled states, over all its element's atoms, and its marks are the means around their 10% and 90% points. Its count includes its share of the bonds, so a formally empty shell has one too.", "What a shell has below the lowest energy that is counted, as in the 2s bands of N, O and F, is left out, so its count can be short.", "Energies are from the valence-band top, and states are counted down to −12 eV. A shell may have gaps between its marks, so its centre is a mean and needn't be a level. Weight in a distant band can pull a mark far out, and the centre too.", "The shares of the highest filled and the lowest empty state are means over any states that are degenerate with them. Those within 0.3 eV can differ, since a flatter band nearby can outweigh that state.", "The values leave out spin–orbit coupling.", "The remaining notes are on the crystal's structure and ground state.", "Nearly all the compounds of Fr from which the hull is built are copies of like elements' compounds, so a missing competing phase is likelier than usual.", "The gap of a halide in r²SCAN is typically 25 to 35% too narrow, by our tests.", "With spin–orbit coupling a gap in r²SCAN is usually too narrow, so it needn't be nearer the real one than the gap without."], "caution": "Some of these results are doubtful; see the notes after them.", "structure": {"origin_choice": 2, "cell": {"a": 4.345, "c": 8.673}, "sites": [["Fr", "2c", 0.25, 0.25, 0.3181], ["Na", "2c", 0.25, 0.25, 0.9236], ["F", "2a", 0.75, 0.25, 0], ["F", "2c", 0.25, 0.25, 0.6677]], "relaxed_in": "r²SCAN", "starting_structure": "a guess, made by putting other elements into another crystal's structure, with its cell estimated from like compounds, by learned potentials and a fit to DFT's volumes"}, "values": {"filled_shells": {"F 2p": {"electrons_per_atom": 5.8, "centre_eV": -0.79, "lower_mark_eV": -1.5, "upper_mark_eV": -0.3}}, "shares_within_0.3_eV_of_the_valence_band_top_percent": {"F 2p": 89, "the rest": 11}, "shares_within_0.3_eV_of_the_conduction_band_bottom_percent": {"F 2p": 1, "the rest": 99}, "shares_of_the_highest_filled_state_percent": {"F 2p": 88, "the rest": 12}, "shares_of_the_lowest_empty_state_percent": {"the rest": 100}}, "ground_state": {"method": "r²SCAN", "program": "our DFT code", "energy_above_hull_meV_per_atom": 20, "magnetic_order": "none"}, "notes_on_the_results": {"notes": ["The rest of the states lies in shells that aren't named, such as most elements' outer s, or in no orbital, as between the atoms. At the conduction-band bottom it is so large that the named shells are a poor description. Most metals' empty p shells aren't projected on, so their neighbours' counts and shares take in part of that weight."]}, "run_times": {"this_property": ["Our DFT code, r²SCAN single point with density of states (8 atoms, 108 k-points, 1,183-point k-mesh for the density of states): 10 s on 16 vCPUs (Intel Xeon)."]}}